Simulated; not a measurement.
{"series": "Paramagnetic pairs with B on a site of Ga in wurtzite GaN, at the charge 0", "what_changes": "its partner (a small v is a vacancy)", "about": "These values are gathered from the members' own records, and the series may have further members that aren't given here. A pair of members is compared in the methods that have both. The methods disagree on it if two put it in opposite orders, each by more than any stated margin, and it's otherwise too close to tell if one is within that margin. Signs are counted likewise. A percentage is null where the mean size is within the margin. Agreement between methods doesn't show that they're right.", "quantities": [{"quantity": "the principal hyperfine coupling of ⁶⁹Ga, for the shell and along the axis where it's largest in HSE06, in MHz", "methods_and_checks": ["These are calculated by DFT in VASP, in HSE06, a dielectric-dependent PBE0, r²SCAN and PBEsol, all at HSE06's static structure, with no spin–orbit coupling. Even in the hybrids, a small isotropic part can be off by tens of per cent or more for that reason, as each record's tests on radicals show. Each cell has one k-point. For the same spin density a coupling goes as 1/S. Against measured couplings, HSE06's median error in size was 7% for nuclei other than transition-metal guests' own, which passed our check, and 39% for those, which missed it: d³ and d⁵ ions were too small, and the d⁷ and d⁸ ions of Co, Ni and Cu too large."], "members": [{"member": "Be_Ga, S = 1/2", "HSE06": -92.6, "DD-PBE0": -88.2, "r²SCAN": -96.0, "PBEsol": -78.8}, {"member": "Ca_Ga, S = 1/2", "HSE06": -99.3, "DD-PBE0": -95.4, "r²SCAN": -104.0, "PBEsol": -82.6}, {"member": "Cd_Ga, S = 1/2", "HSE06": -90.5, "DD-PBE0": -85.6, "r²SCAN": -87.8, "PBEsol": -58.8}, {"member": "F_i, S = 1/2", "HSE06": -62.1, "DD-PBE0": -56.2, "r²SCAN": -63.0, "PBEsol": -47.2}, {"member": "Fe_Ga, S = 5/2", "HSE06": 8.8, "DD-PBE0": 9.74, "r²SCAN": 10.2, "PBEsol": 13.4}, {"member": "Ga_i, S = 1/2", "note": "Its name describes its structure poorly.", "HSE06": 1021.0, "DD-PBE0": 1006.0, "r²SCAN": 1028.0, "PBEsol": 971.0}, {"member": "Mg_Ga, S = 1/2", "HSE06": -107.0, "DD-PBE0": -104.0, "r²SCAN": -110.0, "PBEsol": -87.7}, {"member": "Mn_Ga, S = 2", "HSE06": 16.6, "DD-PBE0": 17.5, "r²SCAN": 20.2, "PBEsol": 21.5}, {"member": "N_i, S = 1/2", "HSE06": 81.4, "DD-PBE0": 86.1, "r²SCAN": 89.4, "PBEsol": 103.0}, {"member": "Zn_Ga, S = 1/2", "HSE06": -107.0, "DD-PBE0": -103.0, "r²SCAN": -110.0, "PBEsol": -85.7}, {"member": "v_Ga, S = 3/2", "note": "another state is close", "HSE06": -35.3, "DD-PBE0": -33.6, "r²SCAN": -35.3, "PBEsol": -29.7}], "agreement": {"margin": 1.0, "all methods": {"on_each_member's_sign": {"agree": 11, "disagree": 0}, "on_each_pair's_order": {"agree": 54, "disagree": 0, "too_close_to_tell": 1}}, "DD-PBE0 against HSE06": {"on_each_member's_sign": {"agree": 11, "disagree": 0}, "on_each_pair's_order": {"agree": 54, "disagree": 0, "too_close_to_tell": 1}, "mean_difference": 1.76, "mean_absolute_difference_as_percent_of_the_mean_size": 2.9, "mean_absolute_difference_in_changes_between_members_as_percent_of_their_mean_size": 2.0}, "r²SCAN against HSE06": {"on_each_member's_sign": {"agree": 11, "disagree": 0}, "on_each_pair's_order": {"agree": 54, "disagree": 0, "too_close_to_tell": 1}, "mean_difference": 0.7, "mean_absolute_difference_as_percent_of_the_mean_size": 2.2, "mean_absolute_difference_in_changes_between_members_as_percent_of_their_mean_size": 2.0}, "PBEsol against HSE06": {"on_each_member's_sign": {"agree": 11, "disagree": 0}, "on_each_pair's_order": {"agree": 54, "disagree": 0, "too_close_to_tell": 1}, "mean_difference": 9.49, "mean_absolute_difference_as_percent_of_the_mean_size": 11.9, "mean_absolute_difference_in_changes_between_members_as_percent_of_their_mean_size": 7.9}}}, {"quantity": "the principal hyperfine coupling of ¹⁴N, for the shell and along the axis where it's largest in HSE06, in MHz", "methods_and_checks": ["These are calculated by DFT in VASP, in HSE06, a dielectric-dependent PBE0, r²SCAN and PBEsol, all at HSE06's static structure, with no spin–orbit coupling. Even in the hybrids, a small isotropic part can be off by tens of per cent or more for that reason, as each record's tests on radicals show. Each cell has one k-point. For the same spin density a coupling goes as 1/S. Against measured couplings, HSE06's median error in size was 7% for nuclei other than transition-metal guests' own, which passed our check, and 39% for those, which missed it: d³ and d⁵ ions were too small, and the d⁷ and d⁸ ions of Co, Ni and Cu too large."], "members": [{"member": "Be_Ga, S = 1/2", "HSE06": 109.0, "DD-PBE0": 104.0, "r²SCAN": 131.0, "PBEsol": 81.9}, {"member": "Ca_Ga, S = 1/2", "HSE06": 108.0, "DD-PBE0": 103.0, "r²SCAN": 129.0, "PBEsol": 77.6}, {"member": "Cd_Ga, S = 1/2", "HSE06": 89.8, "DD-PBE0": 82.6, "r²SCAN": 92.8, "PBEsol": 47.1}, {"member": "F_i, S = 1/2", "HSE06": 117.0, "DD-PBE0": 114.0, "r²SCAN": 145.0, "PBEsol": 102.0}, {"member": "Fe_Ga, S = 5/2", "HSE06": 7.32, "DD-PBE0": 7.23, "r²SCAN": 8.74, "PBEsol": 6.65}, {"member": "Ga_i, S = 1/2", "note": "Its name describes its structure poorly.", "HSE06": 50.2, "DD-PBE0": 47.7, "r²SCAN": 57.2, "PBEsol": 39.6}, {"member": "Mg_Ga, S = 1/2", "HSE06": 108.0, "DD-PBE0": 103.0, "r²SCAN": 128.0, "PBEsol": 75.6}, {"member": "Mn_Ga, S = 2", "HSE06": 3.51, "DD-PBE0": 3.64, "r²SCAN": 4.88, "PBEsol": 3.75}, {"member": "N_i, S = 1/2", "HSE06": 93.0, "DD-PBE0": 88.7, "r²SCAN": 111.0, "PBEsol": 74.5}, {"member": "Zn_Ga, S = 1/2", "HSE06": 107.0, "DD-PBE0": 103.0, "r²SCAN": 127.0, "PBEsol": 73.4}, {"member": "v_Ga, S = 3/2", "note": "another state is close", "HSE06": 37.9, "DD-PBE0": 36.2, "r²SCAN": 45.2, "PBEsol": 29.6}], "agreement": {"margin": 1.0, "all methods": {"on_each_member's_sign": {"agree": 11, "disagree": 0}, "on_each_pair's_order": {"agree": 48, "disagree": 1, "too_close_to_tell": 6}}, "DD-PBE0 against HSE06": {"on_each_member's_sign": {"agree": 11, "disagree": 0}, "on_each_pair's_order": {"agree": 49, "disagree": 0, "too_close_to_tell": 6}, "mean_difference": -3.42, "mean_absolute_difference_as_percent_of_the_mean_size": 4.6, "mean_absolute_difference_in_changes_between_members_as_percent_of_their_mean_size": 5.5}, "r²SCAN against HSE06": {"on_each_member's_sign": {"agree": 11, "disagree": 0}, "on_each_pair's_order": {"agree": 50, "disagree": 0, "too_close_to_tell": 5}, "mean_difference": 13.6, "mean_absolute_difference_as_percent_of_the_mean_size": 17.9, "mean_absolute_difference_in_changes_between_members_as_percent_of_their_mean_size": 23.4}, "PBEsol against HSE06": {"on_each_member's_sign": {"agree": 11, "disagree": 0}, "on_each_pair's_order": {"agree": 49, "disagree": 1, "too_close_to_tell": 5}, "mean_difference": -19.9, "mean_absolute_difference_as_percent_of_the_mean_size": 26.4, "mean_absolute_difference_in_changes_between_members_as_percent_of_their_mean_size": 35.7}}}]}